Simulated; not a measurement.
{"formula": "AuIn5Te8", "space_group": "P-42m", "property": "effective masses", "method": {"name": "r²SCAN+rVV10 without spin–orbit coupling or phonons, as the bare bands' conductivity masses, averaged over each edge's carriers at 300 K", "program": "The DFT code and BoltzTraP2 26.3.1", "known_error": "In our tests against HSE06 with spin–orbit coupling, r²SCAN's mean masses were 8% off for the electrons of 12 semiconductors and 13% off for the holes of nine, which were mostly too light."}, "notes": ["A carrier's mass is the harmonic mean over directions.", "The distance to the next band is the least at one k-point, among the states within 0.1 eV of the edge.", "Spin–orbit coupling on its heavy atoms can change the masses markedly.", "Spin–orbit coupling splits a degenerate valence top, and can make the holes' density-of-states mass lighter.", "The remaining notes are on the crystal's structure and ground state.", "Without spin–orbit coupling, a narrow gap in r²SCAN+rVV10 of a compound of Sb, Te, Hg or Tl can be too wide as well as too narrow.", "With spin–orbit coupling a gap in r²SCAN+rVV10 is usually too narrow, so it needn't be nearer the real one than the gap without."], "values": {"electron_mass_mₑ": 0.11, "electron_masses_by_direction_mₑ": {"in the ab plane": 0.1, "along c": 0.15}, "electron_density_of_states_mass_mₑ": 0.1, "effective_density_of_conduction_states_at_300_K_per_cm3": 8.5e+17, "conduction_bottom_at": "Γ", "distance_to_the_next_conduction_band_eV": 0.24, "hole_mass_mₑ": 0.71, "hole_masses_by_direction_mₑ": {"in the ab plane": 0.54, "along c": 1.8}, "hole_density_of_states_mass_mₑ": 2.9, "effective_density_of_valence_states_at_300_K_per_cm3": 1.2e+20, "valence_top_at": "Γ", "distance_to_the_next_valence_band_eV": 0.0}, "structure": {"cell": {"a": 6.218, "c": 12.54}, "sites": [["Au", "1a", 0, 0, 0], ["In", "1b", 0.5, 0.5, 0.5], ["In", "4m", 0, 0.5, 0.2425], ["Te", "4n", 0.2228, 0.2228, 0.387], ["Te", "4n", 0.271, 0.271, 0.8918]], "relaxed_in": "r²SCAN+rVV10", "starting_structure": "a guess, made by putting other elements into another crystal's structure, and relaxing or resizing it with learned potentials"}, "ground_state": {"method": "r²SCAN+rVV10", "program": "dft", "energy_above_hull_meV_per_atom": 4, "magnetic_order": "none"}, "notes_on_the_results": {"notes": ["Two bands meet at the valence top, to within 5 meV."]}, "run_times": {"this_property": ["r²SCAN+rVV10 single point with band energies, 6 runs (14 atoms, 72 k-points): from 16 s (bands at 24 k-points) to 95 s (bands at 320 k-points) on 16 vCPUs (AMD EPYC), summing to 5.8 min.", "r²SCAN+rVV10 single point with band energies (14 atoms, 72 k-points, bands at 1 k-point): 23 s on 4 vCPUs (AMD EPYC).", "BoltzTraP2, band interpolation and Boltzmann transport (14 atoms, 6 bands, 610 irreducible k-points): 9 s on 4 vCPUs (AMD EPYC).", "Together these used 95 vCPU-minutes."]}}